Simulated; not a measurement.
{"series": "Ordered monolayers: R = octyl; bare TiN(100); 3.20 molecules per nm²", "what_changes": "the head", "about": "These values are gathered from the members' own records, and the series may have further members that aren't given here. A pair of members is compared in the methods that have both. The methods disagree on it if two put it in opposite orders, each by more than any stated margin, and it's otherwise too close to tell if one is within that margin. Signs are counted likewise. A percentage is null where the mean size is within the margin. Agreement between methods doesn't show that they're right.", "quantities": [{"quantity": "the energy of the equation, per molecule, in eV", "methods_and_checks": ["Plane-wave PAW DFT in VASP 6.6.1, at 0 K with no vibrations. rev-vdW-DF2 relaxed the structures, and r²SCAN+rVV10, optB88-vdW and BEEF-vdW are single points on those. These calculations missed our marks against measured monolayers, as their changes of work function are off by 69 to 87%, mostly too negative, and their energies are unchecked. A second, harder search of 55 random layers found a packing over 0.1 eV lower for 3 of them, by up to 0.3 eV (16%). It moved their changes of work function, which depend strongly on the packing, by about 0.14 eV (12%) on average, and by up to 1.6 eV."], "members": [{"member": "R–COOH → RCOO* + ½ H₂", "rev-vdW-DF2": -2.75, "r²SCAN+rVV10": -3.01, "optB88-vdW": -3.16, "BEEF-vdW": -2.5}, {"member": "R–C≡CH → RCC* + ½ H₂", "rev-vdW-DF2": -0.87, "r²SCAN+rVV10": -1.07, "optB88-vdW": -1.23, "BEEF-vdW": -0.76}, {"member": "R–NH₂ → RNH₂*", "rev-vdW-DF2": -1.5, "r²SCAN+rVV10": -1.61, "optB88-vdW": -1.81, "BEEF-vdW": -1.1}, {"member": "R–OH → RO* + ½ H₂", "rev-vdW-DF2": -1.88, "r²SCAN+rVV10": -2.09, "optB88-vdW": -2.27, "BEEF-vdW": -1.62}, {"member": "R–PO(OH)₂ → RPO₃* + H₂", "rev-vdW-DF2": -3.58, "r²SCAN+rVV10": -3.97, "optB88-vdW": -4.1, "BEEF-vdW": -3.27}, {"member": "R–PO(OH)₂ → RPO₃H* + ½ H₂", "rev-vdW-DF2": -3.57, "r²SCAN+rVV10": -3.91, "optB88-vdW": -4.02, "BEEF-vdW": -3.11}, {"member": "R–SH → RS* + ½ H₂", "rev-vdW-DF2": -1.8, "r²SCAN+rVV10": -1.96, "optB88-vdW": -2.14, "BEEF-vdW": -1.44}, {"member": "R–SO₃H → RSO₃* + ½ H₂", "rev-vdW-DF2": -3.24, "r²SCAN+rVV10": -3.58, "optB88-vdW": -3.71, "BEEF-vdW": -2.88}], "agreement": {"margin": 0.1, "all methods": {"on_each_member's_sign": {"agree": 8, "disagree": 0}, "on_each_pair's_order": {"agree": 26, "disagree": 0, "too_close_to_tell": 2}}, "r²SCAN+rVV10 against rev-vdW-DF2": {"on_each_member's_sign": {"agree": 8, "disagree": 0}, "on_each_pair's_order": {"agree": 26, "disagree": 0, "too_close_to_tell": 2}, "mean_difference": -0.251, "mean_absolute_difference_as_percent_of_the_mean_size": 10.5, "mean_absolute_difference_in_changes_between_members_as_percent_of_their_mean_size": 9.6}, "optB88-vdW against rev-vdW-DF2": {"on_each_member's_sign": {"agree": 8, "disagree": 0}, "on_each_pair's_order": {"agree": 26, "disagree": 0, "too_close_to_tell": 2}, "mean_difference": -0.406, "mean_absolute_difference_as_percent_of_the_mean_size": 16.9, "mean_absolute_difference_in_changes_between_members_as_percent_of_their_mean_size": 7.0}, "BEEF-vdW against rev-vdW-DF2": {"on_each_member's_sign": {"agree": 8, "disagree": 0}, "on_each_pair's_order": {"agree": 26, "disagree": 0, "too_close_to_tell": 2}, "mean_difference": 0.314, "mean_absolute_difference_as_percent_of_the_mean_size": 13.1, "mean_absolute_difference_in_changes_between_members_as_percent_of_their_mean_size": 10.3}}}, {"quantity": "the change of work function, in eV"}]}